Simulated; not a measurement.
{"property": "nucleation of a metal on a surface: a small cluster, flat against heaped", "metal": "Bi", "atoms": 4, "substrate": "bare Ge(100), with buckled dimers (p(2×2))", "series": ["Bi clusters on bare Ge(100), with buckled dimers (p(2×2)), by the number of atoms", "Clusters of 4 atoms on bare Ge(100), with buckled dimers (p(2×2)), by the metal", "Clusters of 4 Bi atoms, by the substrate"], "slab": "The slab was cut from the bulk crystal, with 7 atomic layers and an H-capped back. The lowest 2 layers and their H are held. Its cell has 72 atoms. The p(2×2) buckling stands in for the real face's closely related c(4×2).", "method": "Plane-wave PAW DFT, with a dipole correction, a 2×2 k-mesh shifted off Γ and 0.03 eV of Gaussian smearing, from which the energies are extrapolated to none. r²SCAN+rVV10 (cutoff 510 eV) chose the structures. PBEsol (510 eV) and rev-vdW-DF2 (510 eV) relaxed those again wherever they give a value, with no wider search. All are on r²SCAN+rVV10's lattice. HSE06+D3(BJ) (510 eV) gives single points on r²SCAN+rVV10's structures. In the DFT code each final energy had a search for lower electronic states with collinear spins, which doesn't try every magnetic order. There is no spin–orbit, zero-point or thermal term, and no vibrations were calculated. The free atom is in each method's lowest state, which needn't be the real atom's.", "search": "The learned potentials PET-MAD-S v1.6.0 and PET-OMat-S v1.0.0 (with D3) and a third one relaxed 450 random, grown and altered starts, and any that split or came within 4.3 Å of its periodic image was dropped. r²SCAN+rVV10 at 450 eV on a 1×1 k-mesh shifted off Γ began to relax 20 of their low structures, and went on with 5, of which 2 had the full settings. A potential also chose some of the relaxations' steps, but every structure here ends on DFT's own forces (at most 0.06 eV/Å, or 0.08 in the other relaxed methods). In rev-vdW-DF2 the lone adatom is a lower one, at another site or spin than the one that is printed, from a separate search for its diffusion in the same cell. The clusters had no such search, so that is left out of the agreement on the binding's sign.", "definitions": "A cluster is heaped if an atom sits on top of others, or stands over 1.2 Å above one and clearly further from the slab, so an upright one counts. Any other is called flat, and can be tilted, puckered or even three-dimensional. Either may be a saddle. One under which a bond of the slab has parted counts apart, as reacted. Reactions, alloying and defects weren't searched for. But for their difference, the energies are of the lower of flat and heaped, and a positive binding is a gain.", "known_errors": "This method missed our own marks against measurements. In r²SCAN+rVV10, dimers' binding on metals had a median error of 47% (0.09 eV; always guessing the measured median gives 34%), too strong in 6 of 14, with the right sign in 10 of 11 changes over 0.1 eV. Lone atoms' binding, nearly all on metals, had a median error of 26% (0.53 eV; always guessing the measured median gives 15%), too strong in 21 of 26, with the right sign in 48 of 62 changes over 0.1 eV. Whether the flat cluster of six is the lower gave the observed wetting in 50 of 59 pairs, and wrongly said 'wets' in 9 and 'does not wet' in 0, while guessing that metals alone are wetted gets 50. No nitride, silica or passivated face was among these. A search of twice the effort from another seed, on 25 random pairs of this sort, ended over 0.1 eV lower for 8 of 129 structures and as much higher for 1 (by at most 1.2 eV, or 11% of that one's binding against free atoms). It found 6 forms that the first hadn't, and missed 3. With a denser mesh (and a metal one layer thicker) or a wider sheet, the binding per atom of 12 clusters of four against free atoms moved by at most 0.09 eV (2%). Heaped less flat moved by at most 0.11 eV (10% of its mean size), but for one case whose new search missed the lowest heap, by 2.0 eV.", "doubts": ["Some of these results are doubtful; see the notes after them."], "energies_eV": {"heaped less flat, for the whole cluster (positive if flat is lower)": {"r²SCAN+rVV10": 0.31, "PBEsol": 0.3, "rev-vdW-DF2": 0.2, "HSE06+D3(BJ)": 0.37}, "binding per atom, against lone adatoms": {"r²SCAN+rVV10": 0.58, "PBEsol": 0.58, "rev-vdW-DF2": 0.44, "HSE06+D3(BJ)": 0.67}, "binding of the last atom, against a lone adatom": {"r²SCAN+rVV10": 1.05, "PBEsol": 1.08, "rev-vdW-DF2": 0.82}, "binding per atom, against free atoms": {"r²SCAN+rVV10": 2.93, "PBEsol": 3.21, "rev-vdW-DF2": 3.05, "HSE06+D3(BJ)": 3.16}, "binding against two clusters, of 2 and 2 atoms": {"r²SCAN+rVV10": -0.25, "PBEsol": -0.22, "rev-vdW-DF2": 0.12, "HSE06+D3(BJ)": 0.08}}, "agreement_on_the_sign": {"heaped less flat, for the whole cluster (positive if flat is lower)": "all 4 methods agree", "binding per atom, against lone adatoms": "all 3 methods agree"}, "structures_in_r²SCAN+rVV10": {"surface_cell_ang": [[11.31, 0.0], [0.0, 11.31]], "flat": {"shape": "planar", "raised_atoms": 0, "distances_between_neighbours_ang": [3.05, 3.05, 3.05, 3.05], "each_atom's_nearest_in_the_slab_ang": ["Ge 2.76", "Ge 2.75", "Ge 2.75", "Ge 2.76"], "heights_over_the_clean_slab's_highest_atom_but_H_ang": [2.28, 2.29, 2.29, 2.28], "largest_move_of_a_slab_atom_but_H_ang": 0.48, "bader_charge_e": 0.25, "atoms'_Hirshfeld_moments_muB": [0.0, 0.0, 0.0, 0.0], "moment_of_the_cell_muB": 0.0, "highest_filled_and_lowest_empty_level_on_the_mesh_from_the_vacuum_eV": [-4.64, -3.88], "binding_within_the_cluster_lifted_off_and_frozen_eV": 6.02, "binding_of_that_frozen_cluster_to_the_slab_eV": 5.71, "distance_to_its_periodic_image_ang": 7.0, "atoms_from_its_middle_ang": ["Bi -2.16 0.00 0.00", "Bi -0.01 -2.15 0.00", "Bi 0.01 2.15 0.00", "Bi 2.16 0.00 0.00"], "nearest_slab_atoms_ang": ["Ge -0.49 -2.21 -2.70", "Ge 0.50 2.21 -2.70", "Ge -2.30 -0.47 -2.72", "Ge 2.30 0.47 -2.72"]}, "heaped": {"shape": "three-dimensional", "raised_atoms": 1, "distances_between_neighbours_ang": [3.0, 3.0, 3.01, 3.02], "each_atom's_nearest_in_the_slab_ang": ["Ge 2.81, Ge 2.82", "Ge 4.36", "Ge 2.72", "Ge 2.72"], "heights_over_the_clean_slab's_highest_atom_but_H_ang": [1.63, 3.44, 1.99, 1.98], "largest_move_of_a_slab_atom_but_H_ang": 0.54, "bader_charge_e": 0.29, "atoms'_Hirshfeld_moments_muB": [0.0, 0.0, 0.0, 0.0], "moment_of_the_cell_muB": 0.0, "highest_filled_and_lowest_empty_level_on_the_mesh_from_the_vacuum_eV": [-4.59, -3.9], "binding_within_the_cluster_lifted_off_and_frozen_eV": 5.58, "binding_of_that_frozen_cluster_to_the_slab_eV": 5.84, "distance_to_its_periodic_image_ang": 7.3, "atoms_from_its_middle_ang": ["Bi -2.02 2.04 -0.63", "Bi -0.34 0.34 1.18", "Bi 0.12 -2.26 -0.27", "Bi 2.25 -0.12 -0.28"], "nearest_slab_atoms_ang": ["Ge 1.61 1.05 -2.65", "Ge -1.04 -1.72 -2.67", "Ge -2.70 0.18 -2.62", "Ge -0.20 2.80 -2.64"]}}, "states_in_HSE06+D3(BJ)": {"flat": {"moment_of_the_cell_muB": 0.0, "highest_filled_and_lowest_empty_level_on_the_mesh_from_the_vacuum_eV": [-4.79, -3.67]}, "heaped": {"moment_of_the_cell_muB": 0.0, "highest_filled_and_lowest_empty_level_on_the_mesh_from_the_vacuum_eV": [-4.74, -3.7]}, "clean slab": {"band_edges_from_the_vacuum_on_a_2x2_mesh_through_Gamma_eV": [-5.05, -4.41]}, "D3's_part_of_heaped_less_flat_which_can_jump_with_coordination_eV": -0.01}, "lone_adatom": {"binding_against_the_free_atom_eV": {"r²SCAN+rVV10": 2.35, "PBEsol": 2.62, "rev-vdW-DF2": 2.61, "HSE06+D3(BJ)": 2.49}, "in_r²SCAN+rVV10": {"each_atom's_nearest_in_the_slab_ang": ["Ge 2.74, Ge 2.77, Ge 2.80"], "heights_over_the_clean_slab's_highest_atom_but_H_ang": [0.8], "largest_move_of_a_slab_atom_but_H_ang": 0.56, "bader_charge_e": 0.19, "atoms'_Hirshfeld_moments_muB": [0.0], "moment_of_the_cell_muB": 1.0, "highest_filled_and_lowest_empty_level_on_the_mesh_from_the_vacuum_eV": [-4.75, -4.3]}}, "free_atom's_unpaired_electrons": {"r²SCAN+rVV10": 3.0, "PBEsol": 3.0, "rev-vdW-DF2": 3.0, "HSE06+D3(BJ)": 3.0}, "clean_slab_in_r²SCAN+rVV10": {"band_edges_from_the_vacuum_on_a_2x2_mesh_through_Gamma_eV": [-4.95, -4.65]}, "other_runs": "Those of the lone adatom, the clean slab and the other references are in this pair's record of two atoms, and each smaller cluster's in its own.", "notes_on_the_results": {"doubts": ["Under the lone adatom, a slab atom over 4.5 Å away moved by 0.5 Å, so its energy may include a change of the surface itself.", "Under the flat cluster of 3, a slab atom over 4.5 Å away moved by 0.9 Å, so its energy may include a change of the surface itself.", "The lone adatom is only metastable. A separate search found one that stretches or opens a bond of the surface, and is more strongly bound by 0.22 eV in r²SCAN+rVV10 (9% of its binding)."]}, "run_times": ["relaxations with a learned potential, and not DFT, 5 runs (76 atoms): 1 to 17 s each on one shared H100.", "search for a cluster's structures on the learned potential PET-MAD-S v1.6.0 (76 atoms): 311 s on 8 vCPUs (Intel Xeon).", "search for a cluster's structures on the learned potential PET-OMat-S v1.0.0 (76 atoms): 314 s on 8 vCPUs (AMD EPYC).", "r²SCAN+rVV10 points of a first look at a cluster, in the DFT code, 10 runs (76 atoms): 10 to 23 s each on one H100.", "r²SCAN+rVV10 points of a first look at a cluster (first steps chosen on PET-OMat-S v1.0.0, corrected to them), in the DFT code, 6 runs (76 atoms): 16 to 29 s each on one H100.", "r²SCAN+rVV10 points of a first look at a cluster (first steps chosen on PET-MAD-S v1.6.0, corrected to them), in the DFT code, 4 runs (76 atoms): 19 to 27 s each on one H100.", "r²SCAN+rVV10 points that relax a cluster, in the DFT code, 2 runs (76 atoms): 9 to 10 s each on one H100.", "r²SCAN+rVV10 points that relax a cluster (first steps chosen on PET-OMat-S v1.0.0, corrected to them), in the DFT code (76 atoms): 15 s on one H100.", "r²SCAN+rVV10 points that relax a cluster (first steps chosen on PET-MAD-S v1.6.0, corrected to them), in the DFT code (76 atoms): 25 s on one H100.", "r²SCAN+rVV10 points that relax a cluster, with the search for lower states, in the DFT code, 2 runs (76 atoms): 22 to 23 s each on one H100.", "PBEsol points that relax a cluster, with the search for lower states, in the DFT code, 2 runs (76 atoms): 19 s each on one H100.", "rev-vdW-DF2 points that relax a cluster, with the search for lower states, in the DFT code, 2 runs (76 atoms): 18 to 19 s each on one H100.", "HSE06+D3(BJ) single point of a cluster on its slab, with the search for lower states, in the DFT code, 2 runs (76 atoms): 46 to 51 s each on one H100.", "r²SCAN+rVV10 single points of a cluster lifted off its slab, with the search for lower states, in the DFT code, 2 runs (4 atoms): 14 to 19 s each on one H100."]}